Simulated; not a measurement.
{"formula": "Cs3(SeO4)F", "space_group": "I4/mcm", "property": "Bader charges", "method": {"name": "r²SCAN, with Bader's analysis of the density", "program": "our DFT code", "known_error": "In our tests on over 100 crystals, our DFT code's and VASP's mean charges of an element differed by 0.01 e in the median, and by about 0.3 e at most, in perchlorates, where our DFT code's match a calculation with all the electrons."}, "notes": ["A Bader charge is not an oxidation state: in a salt it's usually smaller, and in an alloy it also counts how the atoms share the space.", "Our own script averages the atoms' charges, and gives any maximum of the density on a bond between two like atoms of a non-metal or metalloid to those atoms.", "The remaining notes are on the crystal's structure and ground state.", "The gap in r²SCAN is typically 20 to 30% too narrow, by our tests."], "structure": {"cell": {"a": 8.116, "c": 12.264}, "sites": [["Cs", "4a", 0, 0, 0.25], ["Cs", "8h", 0.1912, 0.6912, 0], ["Se", "4b", 0, 0.5, 0.25], ["O", "16l", 0.1169, 0.6169, 0.3285], ["F", "4c", 0, 0, 0]], "relaxed_in": "r²SCAN", "starting_structure": "a guess, made by putting other elements into another crystal's structure, and relaxing or resizing it with learned potentials"}, "values": {"mean_charges_e": {"Cs": 0.9, "Se": 2.91, "O": -1.18, "F": -0.89}, "mean_basin_volumes_Å3": {"Cs": 34.6, "Se": 8.3, "O": 18.1, "F": 17.4}}, "ground_state": {"method": "r²SCAN", "program": "our DFT code", "energy_above_hull_meV_per_atom": 0, "magnetic_order": "none"}, "run_times": {"this_property": ["Our DFT code, r²SCAN single point with Bader charges (18 atoms, 5×5×5 k-mesh): 27 s on 4 vCPUs (Intel Xeon)."]}}